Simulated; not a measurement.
{"formula": "RaInSb", "space_group": "Pnma", "property": "Bader charges", "method": {"name": "r²SCAN+rVV10, with Bader's analysis of the density", "program": "our DFT code", "known_error": "In our tests on over 100 crystals, our DFT code's and VASP's mean charges of an element differed by 0.01 e in the median, and by about 0.3 e at most, in perchlorates, where our DFT code's match a calculation with all the electrons."}, "notes": ["A Bader charge is not an oxidation state: in a salt it's usually smaller, and in an alloy it also counts how the atoms share the space.", "Our own script averages the atoms' charges, and gives any maximum of the density on a bond between two like atoms of a non-metal or metalloid to those atoms.", "Electrons between the atoms, as in an electride, count as an atom's unless the density has a maximum there.", "The values leave out spin–orbit coupling.", "The remaining notes are on the crystal's structure and ground state.", "Nearly all the compounds of Ra from which the hull is built are copies of like elements' compounds, so a missing competing phase is likelier than usual."], "structure": {"cell": {"a": 8.495, "b": 5.353, "c": 10.147}, "sites": [["Ra", "4c", 0.1305, 0.25, 0.1645], ["In", "4c", 0.4925, 0.25, 0.9317], ["Sb", "4c", 0.1601, 0.25, 0.8207]], "relaxed_in": "r²SCAN+rVV10", "starting_structure": "a guess, made by putting other elements into another crystal's structure, with its cell estimated from like compounds, by learned potentials and a fit to DFT's volumes"}, "values": {"mean_charges_e": {"Ra": 1.33, "In": -0.01, "Sb": -1.33}, "mean_basin_volumes_Å3": {"Ra": 34.5, "In": 32.3, "Sb": 48.5}}, "ground_state": {"method": "r²SCAN+rVV10", "program": "our DFT code", "energy_above_hull_meV_per_atom": 7, "magnetic_order": "none"}, "run_times": {"this_property": ["Our DFT code, r²SCAN+rVV10 single point with Bader charges (12 atoms, 200 k-points): 12 s on 16 vCPUs (AMD EPYC)."]}}